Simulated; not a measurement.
{"formula": "GeSbTe3", "space_group": "R-3", "property": "dielectric response", "method": {"name": "r²SCAN perturbation theory for the field, and r²SCAN+rVV10 finite displacements for the vibrations, at 0 K", "program": "dft", "known_error": "In our tests against measurements, in r²SCAN, electronic permittivities were typically 5% off (81 crystals)."}, "notes": ["The remaining notes are on the crystal's structure and ground state.", "The ground state's two gaps alone don't show whether spin–orbit coupling has inverted the bands.", "Without spin–orbit coupling, a narrow gap in r²SCAN+rVV10 of a compound of Sb, Te, Hg or Tl can be too wide as well as too narrow.", "With spin–orbit coupling a gap in r²SCAN+rVV10 is usually too narrow, unless the bands are inverted, so it needn't be nearer the real one than the gap without."], "caution": "Some of these results are doubtful; see the notes after them.", "structure": {"cell": {"a": 7.269, "c": 21.449}, "sites": [["Ge", "6c", 0, 0, 0.056], ["Sb", "6c", 0, 0, 0.3337], ["Te", "18f", 0.0024, 0.3421, 0.9079]], "relaxed_in": "r²SCAN+rVV10", "starting_structure": "a guess, made by putting other elements into another crystal's structure, and relaxing or resizing it with learned potentials"}, "values": {"static_permittivity": null, "electronic_permittivity": null, "ionic_permittivity": null, "refractive_index": null, "principal_refractive_indices": null, "birefringence": null, "reflectance_below_the_gap": null, "electronic_polarisability_Å3_per_formula_unit": null, "static_permittivity_tensor": null, "electronic_permittivity_tensor": null, "born_charges_e": null, "infrared_active_frequencies_cm-1": null, "permittivity_that_each_adds": null, "other_optical_frequencies_cm-1": null, "highest_polar_longitudinal_frequency_cm-1": null}, "ground_state": {"method": "r²SCAN+rVV10", "program": "dft", "energy_above_hull_meV_per_atom": 0, "magnetic_order": "none"}, "notes_on_the_results": {"notes": ["The numbers that follow are only as calculated, and are too unsure to count as results. The response to a field didn't converge with the k-points. The DFT code puts the error of ε∞ at 1.5.", "Electronic permittivity ε∞, with the ions held: 20.91 in the plane of a and b and 13.19 along c, with a mean of 18.34. Well below the gap and above the vibrations, the mean gives a refractive index of 4.282, and the birefringence is 0.941, with the lower index for a field along c.", "Born charges in e, as means over directions: Ge +1.95 (principal values −0.33, +3.09 and +3.09), Sb +5.33 (principal values +2.23, +6.88 and +6.88), Te −2.43 (principal values −3.58, −3.40 and −0.30).", "Static permittivity, with the ions free and the cell held: 50.1 in the plane of a and b and 14.4 along c, with a mean of 38.2. Of the 19.8 that the ions add to the mean permittivity, 11.6 comes from the vibration at 83 cm⁻¹ (kinetic energy 58% Sb and 39% Te), 4.24 from that at 65 cm⁻¹ (89% Te and 11% Ge) and 2.89 from that at 102 cm⁻¹ (79% Te and 20% Sb). The lowest vibration that adds 0.1 or more is at 63 cm⁻¹ (51% Ge, 27% Te and 21% Sb), and adds 0.14. The polar vibrations' mean frequency, weighted by what each adds and taken over inverse squares, is 81 cm⁻¹.", "Optical vibrations at Γ, without the longitudinal shift, run from 39 to 290 cm⁻¹, and number 27. The lowest optical vibration's kinetic energy is 54% Te and 46% Sb, and the highest one's 97% Ge. With the field that a long polar wave brings, the polar vibrations reach 228 cm⁻¹ at most, so the highest frequency is still the 290 of one that isn't polar.", "Spin–orbit coupling may invert the bands, and these values, which leave it out, could then be far off.", "The remaining notes are on the crystal's structure and ground state.", "An estimate puts this formula's other structure higher. It rests on a stored DFT result in the DFT code's r²SCAN+D4, shifted by a fit to the scale of the DFT code's r²SCAN+rVV10. Only the shift depends on a structure that a learned potential relaxed."]}, "run_times": {"this_property": ["r²SCAN+rVV10 finite-difference Γ-point phonons with their ground state (10 atoms, 5×5×5 k-mesh): 5.7 min on 16 vCPUs (AMD EPYC).", "r²SCAN DFPT permittivity and Born charges with their ground state (10 atoms, 5×5×5 k-mesh, 8×8×8 k-mesh for the field's response in a reduced basis): 13 min on 16 vCPUs (Intel Xeon).", "r²SCAN DFPT permittivity and Born charges with their ground state (10 atoms, 448 k-points, 1,536-point k-mesh for the field's response in a reduced basis): 27 min on 32 vCPUs (Intel Xeon).", "Together these used 19 vCPU-hours."]}}